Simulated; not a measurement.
{"subject": "Segregation of Mg to the Σ5 (310)[001] symmetric tilt boundary of Cu (fcc)", "series": ["Guests at the Σ5 (310)[001] symmetric tilt boundary of Cu (fcc), in which the guest changes", "Mg at the grain boundaries of Cu (fcc), in which the boundary changes", "Mg at the Σ5 (310)[001] symmetric tilt boundary of fcc metals, in which the host changes"], "method": "Plane-wave PAW r²SCAN, at a cutoff of 450 eV, with no spin–orbit coupling, zero-point energy or entropy. The periodic cell has 160 sites and one guest for every 0.81 nm² of the boundary, 9.1 Å from its images. Its size is fixed, and its second boundary, whose atoms are held, is 11.6 Å away. The learned potential PET-MAD proposed forms at the boundary from 22 starts. r²SCAN relaxed 7 of those forms, mostly the likeliest to be lowest. The perfect crystal, in a cell of 108 sites, was searched likewise. The starts had the guest both on sites and in holes, and an atom that it replaces goes to the perfect crystal. A guest beside a vacancy wasn't tried, and a large one may lie lower there. Relaxations ran to 0.015 eV/Å, looser than the program's default, on 4 k-points with a Gaussian smearing of 0.25 eV. Each energy is a single point on 32 k-points, at a smearing of 0.15 eV, with a search for lower electronic states, extrapolated to no smearing. In those the program solves a few k-points and interpolates to the rest, which isn't its default, and the search's trials take a coarser mesh. The other cells' meshes are about as dense. The other methods are such single points on r²SCAN's lowest structures, scaled to their own volume of Cu: PBEsol (360 eV, lengths × 0.9964) and RPBE (360 eV, lengths × 1.0269). Neighbours are an element's atoms up to 1.25 times as far as its nearest. A segregation energy is a form's energy less that of the guest's lowest form in the perfect crystal, so a negative one means that the boundary binds it. Whether the guest would dissolve or precipitate isn't tested.", "known_errors": "In our tests on 14 cases in metals, twice the area moved the lowest segregation energy by 0.04 eV on average (6% of the mean size, and at most 0.20 eV), and the change in the work of separation by 0.05 eV on average (5% of the mean size, and at most 0.39 eV). Harder searches on other potentials found a form over 0.05 eV lower, in the bulk or at the boundary, in none of 40 random cases, and on the faces in 1 of 40.", "lab_check": "This sort missed its lab check, of segregation energies in metals. Differences between guests' enthalpies in one metal were off by 0.43 eV, or 139% of their measured size. The median of three of our higher-energy boundaries stood for a polycrystal. Ours is the lowest site's energy at 0 K, while a measurement is made hot, and averages over many sites.", "clean_boundary": {"method": "r²SCAN", "crystal": "fcc", "sigma": 5, "disorientation_deg": 36.87, "energy_J_m2": 0.972, "excess_volume_A": 0.33, "work_of_separation_J_m2": 2.82, "roomiest_hole_radius_A": 2.03, "roomiest_hole_radius_in_the_bulk_A": 1.79, "repeat_in_coincidence_cells": 1, "found_by": "A search of 1,189 trials on interatomic potentials, ranked by the learned PET-MAD, varied the grains' slide, the boundary's number of atoms and its repeat, at the crystal's composition. r²SCAN relaxed the lowest candidates, and this is the lowest of those that ended soundly, or the simplest that ties with it."}, "in_the_perfect_crystal": [{"form": "in place of Cu", "r²SCAN": {"site_without_the_guest": {"neighbours": "12 Cu at a mean 2.53 Å", "Voronoi_volume_A3": 11.4}, "guest_to_neighbours_A": {"Cu": [2.58, 2.58, 2.58, 2.58, 2.58, 2.58, 2.58, 2.58, 2.58, 2.58, 2.58, 2.58]}, "guest_Voronoi_volume_A3": 12.2, "largest_move_of_the_host_A": 0.05, "guest_Bader_charge_e": 1.59}}], "at_the_boundary": [{"form": "in place of Cu, on the plane (the roomiest site)", "such_places_per_nm2": 4.95, "r²SCAN": {"site_without_the_guest": {"neighbours": "14 Cu at a mean 2.75 Å", "Voronoi_volume_A3": 14.1}, "guest_to_neighbours_A": {"Cu": [2.67, 2.68, 2.7, 2.7, 2.71, 2.71, 2.85, 2.86, 2.86, 2.86, 2.88, 2.88, 2.89, 2.89]}, "guest_Voronoi_volume_A3": 15.0, "largest_move_of_the_host_A": 0.1, "guest_Bader_charge_e": 1.6, "segregation_energy_eV": -0.93}}, {"form": "in place of Cu, 1.6 Å from the plane", "such_places_per_nm2": 9.89, "r²SCAN": {"site_without_the_guest": {"neighbours": "11 Cu at a mean 2.54 Å", "Voronoi_volume_A3": 12.2}, "guest_to_neighbours_A": {"Cu": [2.49, 2.49, 2.58, 2.58, 2.62, 2.67, 2.67, 2.7, 2.7, 2.75, 2.86, 2.9]}, "guest_Voronoi_volume_A3": 13.5, "largest_move_of_the_host_A": 0.18, "guest_Bader_charge_e": 1.59, "segregation_energy_eV": -0.29}}, {"form": "in place of Cu, 2.1 Å from the plane", "such_places_per_nm2": 9.89, "r²SCAN": {"site_without_the_guest": {"neighbours": "12 Cu at a mean 2.56 Å", "Voronoi_volume_A3": 11.8}, "guest_to_neighbours_A": {"Cu": [2.47, 2.51, 2.59, 2.59, 2.61, 2.62, 2.64, 2.64, 2.67, 2.68, 2.85, 2.85]}, "guest_Voronoi_volume_A3": 13.1, "largest_move_of_the_host_A": 0.16, "guest_Bader_charge_e": 1.58, "segregation_energy_eV": -0.16}}, {"form": "in place of Cu, 2.7 Å from the plane", "such_places_per_nm2": 9.89, "r²SCAN": {"site_without_the_guest": {"neighbours": "12 Cu at a mean 2.55 Å", "Voronoi_volume_A3": 11.6}, "guest_to_neighbours_A": {"Cu": [2.51, 2.51, 2.55, 2.55, 2.57, 2.61, 2.61, 2.61, 2.63, 2.63, 2.66, 2.89]}, "guest_Voronoi_volume_A3": 12.6, "largest_move_of_the_host_A": 0.13, "guest_Bader_charge_e": 1.58, "segregation_energy_eV": -0.08}}, {"form": "in place of Cu, 1.1 Å from the plane", "such_places_per_nm2": 9.89, "r²SCAN": {"site_without_the_guest": {"neighbours": "10 Cu at a mean 2.49 Å", "Voronoi_volume_A3": 11.9}, "guest_to_neighbours_A": {"Cu": [2.36, 2.52, 2.54, 2.55, 2.59, 2.62, 2.65, 2.65, 2.75, 2.75]}, "guest_Voronoi_volume_A3": 13.6, "largest_move_of_the_host_A": 0.23, "guest_Bader_charge_e": 1.56, "segregation_energy_eV": -0.06}}, {"form": "in place of Cu, 3.3 Å from the plane", "such_places_per_nm2": 9.89, "r²SCAN": {"site_without_the_guest": {"neighbours": "12 Cu at a mean 2.53 Å", "Voronoi_volume_A3": 11.4}, "guest_to_neighbours_A": {"Cu": [2.52, 2.56, 2.56, 2.58, 2.58, 2.59, 2.6, 2.6, 2.6, 2.61, 2.62, 2.62]}, "guest_Voronoi_volume_A3": 12.2, "largest_move_of_the_host_A": 0.09, "guest_Bader_charge_e": 1.59, "segregation_energy_eV": 0.03}}, {"form": "in place of Cu, on the plane (the tightest site)", "such_places_per_nm2": 4.95, "r²SCAN": {"site_without_the_guest": {"neighbours": "10 Cu at a mean 2.47 Å", "Voronoi_volume_A3": 11.4}, "guest_to_neighbours_A": {"Cu": [2.48, 2.48, 2.55, 2.55, 2.55, 2.55, 2.64, 2.64, 2.71, 2.71]}, "guest_Voronoi_volume_A3": 13.1, "largest_move_of_the_host_A": 0.23, "guest_Bader_charge_e": 1.56, "segregation_energy_eV": 0.05}}], "lowest_form": {"segregation_energy_eV": {"r²SCAN": -0.93, "PBEsol": -0.96, "RPBE": -0.79}, "agreement": "The methods agree on the sign. In r²SCAN, PBEsol and RPBE the boundary binds the guest. They span 0.17 eV, or 18% of the largest."}, "cohesion": {"method": "The cell is parted at the weakest cut that was found for the clean boundary (others may be as weak) by 13 Å of vacuum, with a dipole correction, and relaxed. The change in the work of separation is the guest's energy on the faces less that in its lowest form at the boundary (Rice and Wang's measure), so a positive one strengthens it and a negative one embrittles it. This is ideal brittle parting, with no plasticity, and it matters only as far as the guest gathers there. r²SCAN relaxed 3 of the potential's forms on the faces.", "lab_check": "This sort passed its lab check, of the sign of a guest's effect on cohesion in metals. Most of those measurements are loose, and the size of the change is unchecked.", "with_the_guest_in_its_lowest_form_on_or_just_under_either_face": {"form": "in place of Cu, 0.3 Å beyond the outermost plane of a face", "r²SCAN": {"site_without_the_guest": {"neighbours": "6 Cu at a mean 2.46 Å"}, "guest_off_that_site_A": 0.36, "guest_to_neighbours_A": {"Cu": [2.63, 2.64, 2.66, 2.66, 2.69, 2.7]}, "largest_move_of_the_host_A": 0.09, "guest_Bader_charge_e": 1.37, "change_in_work_function_eV": -0.35, "segregation_energy_eV": -0.92}, "change_in_work_of_separation_eV_per_guest": {"r²SCAN": 0.01, "PBEsol": -0.03, "RPBE": 0.25}, "at_this_coverage": {"r²SCAN": {"J_m2": 0.0, "percent_of_the_clean_work": 0.1}}, "agreement": "In RPBE it raises the work of separation of the boundary. In r²SCAN and PBEsol the value is within 0.05 eV of zero. They span 0.28 eV, or 112% of the largest."}, "with_the_guest_left_where_that_cut_finds_it": {"form": "in place of Cu, in the outermost plane of a face", "r²SCAN": {"site_without_the_guest": {"neighbours": "8 Cu at a mean 2.49 Å"}, "guest_off_that_site_A": 0.45, "guest_to_neighbours_A": {"Cu": [2.63, 2.63, 2.67, 2.67, 2.75, 2.75, 2.76, 2.81]}, "largest_move_of_the_host_A": 0.13, "guest_Bader_charge_e": 1.47, "change_in_work_function_eV": -0.18, "segregation_energy_eV": -0.74}, "change_in_work_of_separation_eV_per_guest": {"r²SCAN": 0.19, "PBEsol": 0.16, "RPBE": 0.33}, "at_this_coverage": {"r²SCAN": {"J_m2": 0.04, "percent_of_the_clean_work": 1.3}}, "agreement": "The methods agree on the sign. In r²SCAN, PBEsol and RPBE it raises the work of this parting, which isn't the easiest. They span 0.17 eV, or 52% of the largest."}}, "structure": {"about": "The lowest form at the boundary, relaxed in r²SCAN, in Å, from the guest outwards. The boundary is normal to z.", "cell": [[7.151, 5.654, 0.0], [-7.151, 5.654, 0.0], [0.0, 0.0, 23.268]], "atoms": "Mg 0.00 0.00 0.00; Cu -1.82 -1.96 0.00; Cu 1.83 -1.96 0.00; Cu -1.86 1.57 1.17; Cu -1.87 1.57 -1.17; Cu 1.87 1.57 -1.17; Cu 1.87 1.57 1.17; Cu -1.80 -0.69 2.11; Cu -1.80 -0.69 -2.11; Cu 1.80 -0.69 2.11; Cu 1.80 -0.69 -2.11; Cu 0.00 0.99 2.71; Cu 0.00 0.98 -2.71; Cu 0.00 -2.43 1.56; Cu 0.00 -2.43 -1.56; Cu -3.53 -0.06 0.00; Cu 3.53 -0.06 0.00; Cu 0.00 3.24 1.54; Cu 0.00 3.24 -1.54; Cu 0.00 -1.27 3.82; Cu 0.00 -1.27 -3.82; Cu -1.82 3.79 0.00; Cu 1.82 3.79 0.00; Cu -3.56 -2.38 1.61; Cu -3.56 -2.38 -1.61; Cu 3.57 -2.38 1.61; Cu 3.56 -2.38 -1.61; Cu -3.59 0.95 2.74; Cu -3.59 0.95 -2.75; Cu 3.59 0.95 -2.75; Cu 3.59 0.95 2.74; Cu -1.79 2.70 3.32; Cu -1.79 2.70 -3.32; Cu 1.79 2.70 -3.32; Cu 1.79 2.70 3.32; Cu -1.80 -4.16 1.15; Cu -1.80 -4.16 -1.15; Cu 1.81 -4.16 -1.15; Cu 1.81 -4.16 1.15; Cu 1.78 0.41 4.40; Cu -1.78 0.41 4.40; Cu -1.78 0.41 -4.40; Cu 1.78 0.41 -4.40; Cu -1.78 -2.96 3.30; Cu 1.78 -2.96 3.30; Cu -1.78 -2.96 -3.30; Cu 1.78 -2.96 -3.30; Cu -3.58 -1.28 3.86; Cu 3.58 -1.28 3.86; Cu 3.58 -1.28 -3.86; Cu -3.58 -1.28 -3.86; Cu 0.00 2.11 4.99; Cu 0.00 2.11 -4.99; Cu 0.00 -4.71 2.71; Cu 0.00 -4.71 -2.71; Cu 0.00 5.60 0.00; Cu 0.00 4.36 3.84; Cu 0.00 4.36 -3.84; Cu -5.37 -0.72 2.12; Cu -5.37 -0.72 -2.12; Cu 5.37 -0.72 2.12; Cu 5.37 -0.72 -2.12; Cu 0.00 -0.16 6.10; Cu 0.00 -0.16 -6.10; Cu 0.00 -3.54 4.98; Cu 1.78 -1.84 5.54; Cu 1.78 -1.84 -5.55; Cu -1.78 -1.84 5.55; Cu -1.78 -1.84 -5.55; Cu 0.00 -3.54 -4.98; Cu 3.58 2.11 4.99; Cu 3.58 2.11 -4.99; Cu -3.58 2.11 4.99; Cu -3.58 2.11 -4.99; Cu -5.37 0.41 4.41; Cu 5.37 0.41 4.41; Cu 5.37 0.41 -4.41; Cu -5.37 0.41 -4.41; Cu 1.78 3.81 5.56; Cu 1.78 3.81 -5.56; Cu -1.79 3.81 -5.56; Cu -1.79 3.81 5.56; Cu 3.57 -0.16 6.10; Cu 1.79 1.54 6.67; Cu -3.58 -0.16 6.10; Cu 3.57 -0.16 -6.11; Cu -1.79 1.54 6.67; Cu 1.79 1.54 -6.67; Cu -1.79 1.54 -6.67; Cu -3.58 -0.16 -6.10; Cu 0.00 -2.41 7.25; Cu 0.00 -2.41 -7.25; Cu 0.00 3.24 7.26; Cu 0.00 3.24 -7.26; Cu 1.78 -4.11 6.67; Cu 1.78 -4.11 -6.67; Cu -1.79 -4.11 6.67; Cu -1.79 -4.11 -6.67; Cu 1.78 -0.72 7.81; Cu 1.78 -0.72 -7.81; Cu -1.79 -0.72 7.81; Cu -1.79 -0.72 -7.81; Cu 0.00 5.50 6.10; Cu 0.00 5.50 -6.11; Cu 0.00 0.96 8.35; Cu 0.00 0.95 -8.35; Cu 3.57 -2.41 7.25; Cu 3.57 -2.41 -7.25; Cu -3.58 -2.41 7.25; Cu -3.58 -2.41 -7.25; Cu 3.57 0.96 8.35; Cu 3.57 0.96 -8.35; Cu -3.58 0.96 8.35; Cu -3.58 0.96 -8.35; Cu 1.78 2.70 8.93; Cu 1.79 2.70 -8.93; Cu 5.36 -0.72 7.81; Cu -1.79 2.70 -8.93; Cu 5.36 -0.72 -7.81; Cu -1.79 2.70 8.93; Cu -5.36 -0.72 7.81; Cu -5.36 -0.72 -7.81; Cu 1.78 -2.96 -8.93; Cu 1.78 -2.96 8.93; Cu -1.79 -2.96 -8.93; Cu 0.00 -4.70 8.35; Cu -1.79 -2.96 8.93; Cu 0.00 -4.70 -8.35; Cu 0.00 -1.30 9.54; Cu 0.00 -1.30 -9.54; Cu 1.78 0.40 10.07; Cu 1.78 0.40 -10.07; Cu -1.79 0.40 10.07; Cu -1.79 0.40 -10.07; Cu 3.57 -1.30 9.54; Cu 3.57 -1.30 -9.54; Cu -3.58 -1.30 9.54; Cu -3.58 -1.30 -9.54; Cu 0.00 4.36 9.54; Cu 0.00 4.36 -9.54; Cu 0.00 2.13 10.49; Cu 0.00 2.13 -10.49; Cu 0.00 -3.52 10.49; Cu 0.00 -3.52 -10.49; Cu 3.57 2.13 10.49; Cu 3.57 2.13 -10.49; Cu -3.58 2.13 10.49; Cu -3.58 2.13 -10.49; Cu 5.36 0.40 10.07; Cu 5.36 0.40 -10.07; Cu -5.37 0.40 10.07; Cu -5.37 0.40 -10.07; Cu 0.00 -0.10 -11.63; Cu 1.78 -1.94 -11.63; Cu -1.79 -1.94 -11.63; Cu 3.57 -0.10 -11.63; Cu -3.58 -0.10 -11.63; Cu 1.78 3.71 -11.63; Cu -1.79 3.71 -11.63; Cu 0.00 5.55 -11.63"}, "run_times": ["relaxations with the learned potential PET-MAD, which propose the guest's sites, 3 runs (108 to 160 atoms): 114 to 294 s each on 16 vCPUs (AMD EPYC, Intel Xeon).", "r²SCAN relaxation, 13 runs (108 to 160 atoms): 95 to 590 s each on 8 vCPUs (AMD EPYC, Intel Xeon).", "r²SCAN single point, with a search for lower electronic states, in the DFT code, 8 runs (108 to 160 atoms): 354 to 1,465 s each on 16 vCPUs (AMD EPYC, Intel Xeon).", "r²SCAN single point, with a search for lower electronic states, in the DFT code, 4 runs (108 to 160 atoms): 30 to 87 s each on one H200.", "PBEsol stresses of the perfect crystal, for its lattice, in the DFT code (1 atoms): 4 s on 16 vCPUs (AMD EPYC).", "PBEsol single point, with a search for lower electronic states, in the DFT code, 2 runs (108 atoms): 319 to 541 s each on 8 vCPUs (AMD EPYC).", "RPBE stresses of the perfect crystal, for its lattice, in the DFT code (1 atoms): 5 s on 16 vCPUs (AMD EPYC).", "RPBE single point, with a search for lower electronic states, in the DFT code, 2 runs (108 atoms): 466 to 658 s each on 8 vCPUs (AMD EPYC).", "PBEsol single point, with a search for lower electronic states, in the DFT code, 2 runs (160 atoms): 837 to 970 s each on 16 vCPUs (AMD EPYC).", "PBEsol single point, with a search for lower electronic states, in the DFT code (160 atoms): 26 s on one H100.", "RPBE single point, with a search for lower electronic states, in the DFT code, 2 runs (160 atoms): 854 to 917 s each on 16 vCPUs (AMD EPYC).", "RPBE single point, with a search for lower electronic states, in the DFT code, 2 runs (160 atoms): 26 to 33 s each on one H200.", "r²SCAN relaxation (160 atoms): 147 s on 16 vCPUs (AMD EPYC).", "r²SCAN relaxation, 4 runs (160 to 161 atoms): 12 to 16 s each on one H200.", "r²SCAN single point, with a search for lower electronic states, in the DFT code (160 atoms): 73 s on one H100.", "PBEsol single point, with a search for lower electronic states, in the DFT code, 2 runs (160 atoms): 32 to 37 s each on one H200.", "RPBE single point, with a search for lower electronic states, in the DFT code (160 atoms): 34 s on one H100."]}